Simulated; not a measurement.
{"formula": "Ba3Sr2Si2N6", "space_group": "C2/c", "property": "effective masses", "method": {"name": "r²SCAN without spin–orbit coupling or phonons, as the bare bands' conductivity masses, averaged over each edge's carriers at 300 K", "program": "The DFT code and BoltzTraP2 26.3.1", "known_error": "In our tests against HSE06 with spin–orbit coupling, r²SCAN's mean masses were 8% off for the electrons of 12 semiconductors and 13% off for the holes of nine, which were mostly too light."}, "notes": ["A carrier's mass is the harmonic mean over directions.", "The distance to the next band is the least at one k-point, among the states within 0.1 eV of the edge.", "Coordinates of k are in the reciprocal axes of the conventional cell.", "The remaining notes are on the crystal's structure and ground state.", "The gap in r²SCAN is typically 20 to 30% too narrow, by our tests."], "structure": {"cell": {"a": 10.289, "b": 6.895, "c": 13.564, "beta": 100.5}, "sites": [["Ba", "4e", 0, 0.1032, 0.25], ["Ba", "8f", 0.0576, 0.2336, 0.9918], ["Sr", "8f", 0.1548, 0.4377, 0.7128], ["Si", "8f", 0.2235, 0.3561, 0.4241], ["N", "8f", 0.0683, 0.4482, 0.3744], ["N", "8f", 0.1601, 0.0841, 0.6509], ["N", "8f", 0.2168, 0.0943, 0.4447]], "relaxed_in": "r²SCAN", "starting_structure": "a guess, made by putting other elements into another crystal's structure, and relaxing or resizing it with learned potentials"}, "values": {"electron_mass_mₑ": 0.56, "electron_masses_by_direction_mₑ": {"at 8° from [10−1]": 0.5, "at 8° from [101]": 0.55, "along b": 0.67}, "electron_density_of_states_mass_mₑ": 0.54, "effective_density_of_conduction_states_at_300_K_per_cm3": 9.9e+18, "conduction_bottom_at": "Γ", "distance_to_the_next_conduction_band_eV": 0.45, "hole_mass_mₑ": 1.8, "hole_masses_by_direction_mₑ": {"at 22° from a": 0.93, "at 8° from [101]": 2.6, "along b": 5.9}, "hole_density_of_states_mass_mₑ": 2.8, "effective_density_of_valence_states_at_300_K_per_cm3": 1.2e+20, "valence_top_at": "zone-boundary point k = (1, 0, 0)", "distance_to_the_next_valence_band_eV": 0.0}, "ground_state": {"method": "r²SCAN", "program": "dft", "energy_above_hull_meV_per_atom": 0, "magnetic_order": "none"}, "run_times": {"this_property": ["r²SCAN single point with band energies, 6 runs (26 atoms, 24 k-points): from 13 s (bands at 39 k-points) to 46 s (bands at 320 k-points) on 16 vCPUs (AMD EPYC), summing to 3.5 min.", "r²SCAN single point with band energies (26 atoms, 24 k-points, bands at 1 k-point): 23 s on 4 vCPUs (Intel Xeon).", "BoltzTraP2, band interpolation and Boltzmann transport (26 atoms, 7 bands, 587 irreducible k-points): 19 s on 4 vCPUs (AMD EPYC).", "Together these used 58 vCPU-minutes."]}}